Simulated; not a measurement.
{"material": "Fm-3m TmN(100) on I4₁/a CaMoO₄(001)", "family": "junctions of semiconductors and insulators", "design": {"substrate": "CaMoO4", "film": "TmN", "fit": 1}, "method": "One abrupt interface between two stoichiometric slabs in vacuum, at 0 K, with the film strained to the substrate. Indices are on the axes of each space group's standard setting. Each crystal was relaxed beforehand in r²SCAN+rVV10 in VASP. The learned potential PET-MAD ranked its faces and endings, and with D3 chose the arrangement, and but for magnetic metals and some other magnets set the film's thinning and inner displacements and each slab's far face, which DFT holds as they are. r²SCAN+rVV10 in our DFT code (PAW, 480 eV, dipole correction) relaxed up to 6 Å on each side of the interface, and the same atoms of each slab alone, for up to three pairs of endings. The values are those of the pair with the highest work of separation less the cost of its two cuts, which is the potential's less what the bare slabs gain in DFT. Band edges are those of the unstrained bulk crystals in HSE06, plus any spin–orbit shift from r²SCAN in VASP, lined up by the atoms' potentials in each slab's middle, and followed to the interface along any field there.", "check_against_measurements": {"summary": "The valence offsets were compared with published measurements on 103 pairs, whatever face was measured, and the conduction offsets on 40, many of them derived from measured gaps. They were 0.91 and 0.93 eV off (root mean square). Half of the valence offsets were within 0.38 eV, but 19 missed by over 1 eV, and the worst by 3.9 eV. Sorted afterwards, those with a face that is said to be made neutral by a partly filled plane, or with a warning of a field, did no better than predicting no change, and those with a gap of over 6 eV were about 1.2 eV off. The work and the dipole are unchecked. About a fifth of the library was added after this comparison: most of its magnets, ordered alloys and semimetals, every crystal of over 24 atoms, and those with Pr, Nd or a noble gas.", "properties": {"valence offset": {"bar": "missed, with a mean error in a change of 0.92 eV, against a bar of 0.35 and 1.76 for predicting no change", "least_change_taken_as_resolved": "0.95 eV"}, "conduction offset": {"bar": "missed, with a mean error in a change of 0.70 eV, against a bar of 0.35 and 1.42 for predicting no change", "least_change_taken_as_resolved": "0.95 eV"}}}, "known_limit": "Where our DFT code holds a lanthanide's 4f shell in the core, it uses pslibrary's PAW files with an added f projector. That projector was set by agreement with VASP, so a repeat in VASP isn't wholly independent. Our DFT code often warns that a k-mesh, which is shifted off Γ, lacks the crystal's symmetry. For 107 bulk crystals with that warning, the HSE06 gaps were within 0.1 eV of VASP's. Its effect on the slabs is untested.", "warnings": ["The 4f electrons of Tm are held in the core, as for a trivalent atom, by pslibrary's PAW files with an added f projector that was set by agreement with VASP.", "Nothing tests how far the two crystals would react in time, or whether this interface could be grown. Other faces, endings or oxygen contents can give very different values."], "caution": "Some of these results are doubtful; see the notes after them.", "substrate": {"formula": "CaMoO4", "space_group": "I4_1/a", "lattice_lengths_A": [5.209, 5.209, 11.305], "face": "(001)", "cells_in_the_ending": 1, "outer_planes_before_relaxing": "O₂, CaMo at 1.0 Å, O₂ at 1.9 Å, O₂ at 2.8 Å", "on_the_relaxed_bare_face": "each element's outermost atom lies at a depth of 0.0 Å for O, 1.0 Å for Mo and 1.0 Å for Ca", "hse06_gap_eV": 4.82, "r2scan_rvv10_gap_without_spin_orbit_coupling_eV": 3.75, "spin_orbit_coupling_included": true, "bare_ionisation_energy_eV": 8.49, "bare_electron_affinity_eV": 3.67}, "film": {"formula": "TmN", "space_group": "Fm-3m", "lattice_lengths_A": [4.776, 4.776, 4.776], "face": "(100)", "cells_in_the_ending": 1, "outer_planes_before_relaxing": "TmN, TmN at 2.4 Å", "on_the_relaxed_bare_face": "each element's outermost atom lies at a depth of 0.0 Å for Tm and 0.0 Å for N", "note": "The lattice lengths are the unstrained crystal's, and the bare levels the strained film's.", "hse06_gap_eV": 0.94, "r2scan_rvv10_gap_without_spin_orbit_coupling_eV": 0.48, "spin_orbit_coupling_included": true, "bare_ionisation_energy_eV": 3.62, "bare_electron_affinity_eV": 2.69}, "fit": "5 cells of TmN(100) on 2 of CaMoO₄(001), with [031] along [110], in 54.3 Å² and 184 atoms; the film is strained by −2.5% and −2.5% in the plane and +1.1% along its normal", "values": {"valence_offset_eV": 4.22, "conduction_offset_eV": 0.34, "work_of_separation_J_per_m2": 0.73, "shortest_distance_across_A": 2.3, "interface_dipole_eV": -0.65, "alignment": "staggered (type II), with the lower conduction edge in CaMoO₄ and the higher valence edge in TmN"}, "standard_errors": {"valence_offset_eV": 0.2, "conduction_offset_eV": 0.2, "interface_dipole_eV": 0.2}, "definitions": {"valence_offset_eV": "The film's valence edge less the substrate's.", "conduction_offset_eV": "The film's conduction edge less the substrate's.", "work_of_separation_J_per_m2": "The energy to part the interface into two relaxed slabs, with the film still strained.", "shortest_distance_across_A": "The shortest distance between an atom of the substrate and one of the film.", "interface_dipole_eV": "How far joining raises the film's levels against the substrate's, from where a common vacuum level puts them.", "standard_errors": "Rough allowances for tied endings, a field in a slab, charge in r²SCAN's bands or a semimetal's gap on the k-mesh. They aren't statistical, and leave out the method's own error."}, "search": ["the learned potential PET-MAD, with D3's dispersion, relaxed 32 placings, and has a work of separation of 1.06 J/m² for this one", "CaMoO₄ ends, before relaxing and in one cell of its face, in O₂, CaMo at 1.0 Å, O₂ at 1.9 Å, O₂ at 2.8 Å", "TmN ends, before relaxing and in one cell of its face, in TmN, TmN at 2.4 Å", "the potential has no spin, and was given Y in place of Tm"], "other_endings": [], "bonding": "shortest distance across 2.30 Å (Tm–O, the film's atom first); contacts within 1.17 times their covalent radii and 0.7 Å of both atoms' shortest: Tm–O 7.4 per nm² at 2.30–2.45 Å, N–Ca 3.7 per nm² at 2.85–2.86 Å", "structure": {"cell_A": [[5.209, 5.209, 0.0], [-5.209, 5.209, 0.0], [0.0, 0.0, 57.6]], "symbols": "O O Ca Mo O O O O Ca Mo O O O O Ca Mo O O O O Ca Mo O O O O Ca Mo O O O O Ca Mo O O O O Ca Mo O O O O Ca Mo O O O O Ca Mo O O O O Ca Mo O O O O Ca Mo O O O O Ca Mo O O O O Ca Mo O O O O Ca Mo O O Tm N Tm N Tm N Tm N Tm N Tm N Tm N Tm N Tm N Tm N Tm N Tm N Tm N Tm N Tm N Tm N Tm N Tm N Tm N Tm N Tm N Tm N Tm N Tm N Tm N Tm N Tm N Tm N Tm N Tm N Tm N Tm N Tm N Tm N Tm N Tm N Tm N Tm N Tm N Tm N Tm N Tm N Tm N Tm N Tm N Tm N Tm N Tm N Tm N Tm N", "substrate_atoms": 84, "positions_from_the_learned_potential_A": [[0.88, 4.06, 7.06], [-0.88, 6.37, 7.06], [2.6, 2.6, 8.09], [-0.0, 0.0, 8.03], [3.92, 4.32, 8.94], [-3.93, 6.1, 8.94], [1.26, 3.45, 9.87], [-1.25, 6.97, 9.87], [-2.61, 5.21, 10.81], [-0.0, 2.6, 10.81], [-0.8, 9.06, 11.79], [0.8, 1.36, 11.79], [-1.81, 6.55, 12.69], [1.81, 3.87, 12.69], [0.0, 0.0, 13.66], [2.6, 2.6, 13.66], [1.34, 1.81, 14.63], [-1.34, 8.61, 14.63], [-1.34, 6.01, 15.52], [1.34, 4.41, 15.52], [0.0, 2.6, 16.49], [-2.6, 5.21, 16.49], [-3.4, 6.47, 17.46], [3.4, 3.95, 17.46], [0.8, 3.95, 18.35], [-0.8, 6.47, 18.35], [2.6, 2.6, 19.32], [0.0, 0.0, 19.32], [3.95, 4.41, 20.28], [-3.95, 6.01, 20.28], [1.26, 3.42, 21.19], [-1.29, 7.02, 21.3], [-2.6, 5.21, 22.09], [0.0, 2.6, 22.11], [-0.8, 9.06, 23.21], [0.86, 1.38, 23.1], [-1.74, 6.57, 24.32], [1.85, 3.98, 24.01], [0.1, 0.22, 24.87], [2.83, 2.88, 25.02], [1.56, 2.3, 26.11], [-1.18, 9.01, 25.98], [0.88, 9.27, 7.06], [-0.88, 1.16, 7.06], [2.6, 7.81, 8.09], [-0.0, 5.21, 8.03], [-1.29, 4.32, 8.94], [1.28, 6.1, 8.94], [1.26, 8.66, 9.87], [-1.25, 1.76, 9.87], [2.6, 5.21, 10.81], [-0.0, 7.81, 10.81], [-0.8, 3.85, 11.79], [0.8, 6.57, 11.79], [3.4, 6.55, 12.69], [-3.4, 3.87, 12.69], [0.0, 5.21, 13.66], [-2.6, 2.6, 13.66], [1.34, 7.01, 14.63], [-1.34, 3.4, 14.63], [3.87, 6.01, 15.52], [-3.87, 4.41, 15.52], [0.0, 7.81, 16.49], [2.6, 5.21, 16.49], [1.81, 6.47, 17.46], [-1.81, 3.95, 17.46], [0.8, 9.16, 18.35], [-0.8, 1.26, 18.35], [-2.6, 2.6, 19.32], [0.0, 5.21, 19.32], [-1.26, 4.41, 20.28], [1.26, 6.01, 20.28], [1.29, 8.61, 21.3], [-1.26, 1.78, 21.19], [2.6, 5.21, 22.06], [0.0, 7.81, 22.21], [-0.86, 3.83, 23.1], [0.8, 6.56, 23.21], [3.36, 6.44, 24.0], [-3.46, 3.84, 24.33], [-0.09, 4.98, 24.87], [2.39, 7.53, 25.03], [1.2, 6.6, 25.98], [-1.54, 2.89, 26.11], [1.58, 8.33, 50.54], [-1.54, 2.08, 50.47], [-1.54, 2.08, 48.08], [1.59, 8.33, 48.09], [1.58, 8.33, 45.56], [-1.54, 2.08, 45.56], [-1.54, 2.08, 43.15], [1.58, 8.33, 43.15], [1.58, 8.33, 40.74], [-1.54, 2.08, 40.74], [-1.54, 2.08, 38.32], [1.58, 8.33, 38.32], [1.58, 8.33, 35.91], [-1.54, 2.08, 35.91], [-1.54, 2.08, 33.5], [1.58, 8.33, 33.5], [1.58, 8.32, 30.97], [-1.54, 2.09, 31.0], [-1.54, 2.09, 28.44], [1.57, 8.36, 28.65], [0.54, 1.04, 50.54], [-2.58, 5.2, 50.47], [-2.58, 5.21, 48.08], [0.54, 1.04, 48.09], [0.54, 1.04, 45.56], [-2.58, 5.21, 45.56], [-2.58, 5.21, 43.15], [0.54, 1.04, 43.15], [0.54, 1.04, 40.74], [-2.58, 5.21, 40.74], [-2.58, 5.21, 38.32], [0.54, 1.04, 38.32], [0.54, 1.04, 35.91], [-2.58, 5.21, 35.91], [-2.58, 5.21, 33.5], [0.54, 1.04, 33.5], [0.53, 1.03, 30.96], [-2.59, 5.21, 30.97], [-2.59, 5.2, 28.54], [0.51, 1.0, 28.6], [-1.54, 7.29, 50.54], [0.54, 6.25, 50.47], [0.54, 6.25, 48.08], [-1.54, 7.29, 48.09], [-1.54, 7.29, 45.56], [0.54, 6.25, 45.56], [0.54, 6.25, 43.15], [-1.54, 7.29, 43.15], [-1.54, 7.29, 40.74], [0.54, 6.25, 40.74], [0.54, 6.25, 38.32], [-1.54, 7.29, 38.32], [-1.54, 7.29, 35.91], [0.54, 6.25, 35.91], [0.54, 6.25, 33.5], [-1.54, 7.29, 33.5], [-1.54, 7.29, 30.97], [0.54, 6.25, 31.03], [0.56, 6.27, 28.43], [-1.54, 7.26, 28.65], [2.62, 5.21, 50.54], [-0.5, 9.37, 50.47], [-0.5, 9.37, 48.08], [2.63, 5.2, 48.09], [2.63, 5.21, 45.56], [-0.5, 9.37, 45.56], [-0.5, 9.37, 43.15], [2.63, 5.21, 43.15], [2.63, 5.21, 40.74], [-0.5, 9.37, 40.74], [-0.5, 9.37, 38.32], [2.63, 5.21, 38.32], [2.63, 5.21, 35.91], [-0.5, 9.37, 35.91], [-0.5, 9.37, 33.5], [2.63, 5.21, 33.5], [2.62, 5.2, 30.96], [-0.51, 9.37, 31.03], [-0.53, 9.35, 28.43], [2.62, 5.2, 28.63], [-0.5, 4.16, 50.54], [1.58, 3.12, 50.47], [1.58, 3.12, 48.08], [-0.5, 4.16, 48.09], [-0.5, 4.16, 45.56], [1.58, 3.12, 45.56], [1.58, 3.12, 43.15], [-0.5, 4.16, 43.15], [-0.5, 4.16, 40.74], [1.58, 3.12, 40.74], [1.58, 3.12, 38.32], [-0.5, 4.16, 38.32], [-0.5, 4.16, 35.91], [1.58, 3.12, 35.91], [1.58, 3.12, 33.5], [-0.5, 4.16, 33.5], [-0.49, 4.16, 30.96], [1.58, 3.11, 31.0], [1.58, 3.1, 28.44], [-0.47, 4.2, 28.6]], "relaxed_positions_A": [[0.88, 4.06, 7.06], [-0.88, 6.37, 7.06], [2.6, 2.6, 8.09], [-0.0, 0.0, 8.03], [3.92, 4.32, 8.94], [-3.93, 6.1, 8.94], [1.26, 3.45, 9.87], [-1.25, 6.97, 9.87], [-2.61, 5.21, 10.81], [0.0, 2.6, 10.81], [-0.8, 9.06, 11.79], [0.8, 1.36, 11.79], [-1.81, 6.55, 12.69], [1.81, 3.87, 12.69], [0.0, 0.0, 13.66], [2.6, 2.6, 13.66], [1.34, 1.81, 14.63], [-1.34, 8.61, 14.63], [-1.34, 6.01, 15.52], [1.34, 4.41, 15.52], [0.0, 2.6, 16.49], [-2.6, 5.21, 16.49], [-3.4, 6.47, 17.46], [3.4, 3.95, 17.46], [0.8, 3.95, 18.35], [-0.8, 6.47, 18.35], [2.6, 2.6, 19.32], [0.0, 0.0, 19.32], [3.95, 4.41, 20.28], [-3.95, 6.01, 20.28], [1.23, 3.4, 21.14], [-1.28, 6.97, 21.22], [-2.6, 5.21, 22.28], [0.0, 2.6, 22.14], [-0.83, 8.98, 23.15], [0.81, 1.36, 23.13], [-1.79, 6.6, 24.38], [1.88, 3.97, 23.81], [0.14, 0.72, 25.32], [2.93, 3.02, 24.9], [1.49, 2.72, 25.96], [-1.11, 9.21, 25.82], [0.88, 9.27, 7.06], [-0.88, 1.16, 7.06], [2.6, 7.81, 8.09], [-0.0, 5.21, 8.03], [-1.29, 4.32, 8.94], [1.28, 6.1, 8.94], [1.26, 8.66, 9.87], [-1.25, 1.76, 9.87], [2.6, 5.21, 10.81], [0.0, 7.81, 10.81], [-0.8, 3.85, 11.79], [0.8, 6.57, 11.79], [3.4, 6.55, 12.69], [-3.4, 3.87, 12.69], [0.0, 5.21, 13.66], [-2.6, 2.6, 13.66], [1.34, 7.01, 14.63], [-1.34, 3.4, 14.63], [3.87, 6.01, 15.52], [-3.87, 4.41, 15.52], [0.0, 7.81, 16.49], [2.6, 5.21, 16.49], [1.81, 6.47, 17.46], [-1.81, 3.95, 17.46], [0.8, 9.16, 18.35], [-0.8, 1.26, 18.35], [-2.6, 2.6, 19.32], [0.0, 5.21, 19.32], [-1.26, 4.41, 20.28], [1.26, 6.01, 20.28], [1.28, 8.66, 21.22], [-1.23, 1.81, 21.14], [2.61, 5.21, 22.05], [0.0, 7.81, 22.13], [-0.81, 3.84, 23.13], [0.83, 6.64, 23.15], [3.34, 6.45, 23.81], [-3.41, 3.82, 24.39], [-0.12, 4.49, 25.32], [2.3, 7.4, 24.91], [1.12, 6.41, 25.82], [-1.47, 2.49, 25.96], [1.57, 8.33, 50.07], [-1.55, 2.08, 50.0], [-1.55, 2.08, 47.61], [1.58, 8.33, 47.62], [1.57, 8.33, 45.09], [-1.55, 2.08, 45.09], [-1.55, 2.08, 42.68], [1.57, 8.33, 42.68], [1.57, 8.33, 40.27], [-1.55, 2.08, 40.27], [-1.55, 2.08, 37.85], [1.57, 8.33, 37.85], [1.57, 8.33, 35.44], [-1.55, 2.08, 35.44], [-1.55, 2.08, 33.03], [1.57, 8.33, 33.03], [1.56, 8.32, 30.62], [-1.53, 2.09, 30.61], [-1.57, 2.09, 28.23], [1.58, 8.36, 28.32], [0.53, 1.04, 50.07], [-2.59, 5.2, 50.0], [-2.6, 5.21, 47.61], [0.53, 1.04, 47.62], [0.53, 1.04, 45.09], [-2.6, 5.2, 45.09], [-2.6, 5.2, 42.68], [0.53, 1.04, 42.68], [0.53, 1.04, 40.27], [-2.6, 5.2, 40.27], [-2.6, 5.2, 37.85], [0.53, 1.04, 37.85], [0.53, 1.04, 35.44], [-2.6, 5.2, 35.44], [-2.6, 5.2, 33.03], [0.53, 1.04, 33.03], [0.52, 1.03, 30.62], [-2.6, 5.2, 30.59], [-2.6, 5.2, 28.3], [0.5, 0.98, 28.14], [-1.55, 7.29, 50.07], [0.53, 6.25, 50.0], [0.53, 6.25, 47.61], [-1.55, 7.29, 47.62], [-1.55, 7.29, 45.09], [0.53, 6.25, 45.09], [0.53, 6.25, 42.68], [-1.55, 7.29, 42.68], [-1.55, 7.29, 40.27], [0.53, 6.25, 40.27], [0.53, 6.25, 37.85], [-1.55, 7.29, 37.85], [-1.55, 7.29, 35.44], [0.53, 6.25, 35.44], [0.53, 6.25, 33.03], [-1.55, 7.29, 33.03], [-1.55, 7.29, 30.62], [0.53, 6.25, 30.63], [0.56, 6.28, 28.2], [-1.56, 7.26, 28.32], [2.61, 5.2, 50.07], [-0.51, 9.37, 50.0], [-0.51, 9.37, 47.61], [2.62, 5.2, 47.62], [2.61, 5.2, 45.09], [-0.51, 9.37, 45.09], [-0.51, 9.37, 42.68], [2.61, 5.2, 42.68], [2.61, 5.2, 40.27], [-0.51, 9.37, 40.27], [-0.51, 9.37, 37.85], [2.61, 5.2, 37.85], [2.61, 5.2, 35.44], [-0.51, 9.37, 35.44], [-0.51, 9.37, 33.03], [2.61, 5.2, 33.03], [2.61, 5.2, 30.61], [-0.51, 9.37, 30.63], [-0.55, 9.34, 28.2], [2.61, 5.21, 28.35], [-0.51, 4.16, 50.07], [1.57, 3.12, 50.0], [1.57, 3.12, 47.61], [-0.51, 4.16, 47.62], [-0.51, 4.16, 45.09], [1.57, 3.12, 45.09], [1.57, 3.12, 42.68], [-0.51, 4.16, 42.68], [-0.51, 4.16, 40.27], [1.57, 3.12, 40.27], [1.57, 3.12, 37.85], [-0.51, 4.16, 37.85], [-0.51, 4.16, 35.44], [1.57, 3.12, 35.44], [1.57, 3.12, 33.03], [-0.51, 4.16, 33.03], [-0.5, 4.17, 30.62], [1.55, 3.11, 30.61], [1.59, 3.11, 28.23], [-0.48, 4.22, 28.14]], "largest_force_eV_per_A": 0.024}, "notes_on_the_results": {"warnings": ["In r²SCAN's narrower gaps the two crystals' bands overlap, so charge that passes between them may make the offsets too small."]}, "run_times": ["structure search with the learned potential PET-MAD and D3 (184 atoms): 387 s on 16 vCPUs (AMD EPYC).", "r²SCAN+rVV10 potentials and edges of a bulk crystal in our DFT code, 2 runs (2 to 12 atoms): 4 to 6 s each on 16 vCPUs (AMD EPYC).", "HSE06 band edges of a bulk crystal in our DFT code (12 atoms): 10 s on 16 vCPUs (AMD EPYC).", "HSE06 band edges of a bulk crystal in our DFT code (2 atoms): 7 s on 16 vCPUs (AMD EPYC).", "r²SCAN+rVV10 relaxation of a slab in our DFT code, 3 runs (84 to 184 atoms): 50 to 2,541 s each on 16 vCPUs (Intel Xeon).", "r²SCAN+rVV10 single point of a slab in our DFT code, 3 runs (84 to 184 atoms): 61 to 1,253 s each on 16 vCPUs (Intel Xeon)."]}